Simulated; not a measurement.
{"material": "Fm-3m ZrO₂(110) on F-43m ZnTe(110)", "family": "junctions of semiconductors and insulators", "design": {"substrate": "ZnTe", "film": "ZrO2 Fm-3m", "fit": 1}, "method": "One abrupt interface between two stoichiometric slabs in vacuum, at 0 K, with the film strained to the substrate. Indices are on the axes of each space group's standard setting. Each crystal was relaxed beforehand in r²SCAN+rVV10 in VASP. The learned potential PET-MAD ranked its faces and endings, and with D3 chose the arrangement, and but for magnetic metals and some other magnets set the film's thinning and inner displacements and each slab's far face, which DFT holds as they are. r²SCAN+rVV10 in our DFT code (PAW, 480 eV, dipole correction) relaxed up to 6 Å on each side of the interface, and the same atoms of each slab alone, for up to three pairs of endings. The values are those of the pair with the highest work of separation less the cost of its two cuts, which is the potential's less what the bare slabs gain in DFT. Band edges are those of the unstrained bulk crystals in HSE06, plus any spin–orbit shift from r²SCAN in VASP, lined up by the atoms' potentials in each slab's middle, and followed to the interface along any field there.", "check_against_measurements": {"summary": "The valence offsets were compared with published measurements on 103 pairs, whatever face was measured, and the conduction offsets on 40, many of them derived from measured gaps. They were 0.91 and 0.93 eV off (root mean square). Half of the valence offsets were within 0.38 eV, but 19 missed by over 1 eV, and the worst by 3.9 eV. Sorted afterwards, those with a face that is said to be made neutral by a partly filled plane, or with a warning of a field, did no better than predicting no change, and those with a gap of over 6 eV were about 1.2 eV off. The work and the dipole are unchecked. About a fifth of the library was added after this comparison: most of its magnets, ordered alloys and semimetals, every crystal of over 24 atoms, and those with Pr, Nd or a noble gas.", "properties": {"valence offset": {"bar": "missed, with a mean error in a change of 0.92 eV, against a bar of 0.35 and 1.76 for predicting no change", "least_change_taken_as_resolved": "0.95 eV"}, "conduction offset": {"bar": "missed, with a mean error in a change of 0.70 eV, against a bar of 0.35 and 1.42 for predicting no change", "least_change_taken_as_resolved": "0.95 eV"}}}, "known_limit": "Our DFT code often warns that a k-mesh, which is shifted off Γ, lacks the crystal's symmetry. For 107 bulk crystals with that warning, the HSE06 gaps were within 0.1 eV of VASP's. Its effect on the slabs is untested.", "warnings": ["Nothing tests how far the two crystals would react in time, or whether this interface could be grown. Other faces, endings or oxygen contents can give very different values."], "caution": "Some of these results are doubtful; see the notes after them.", "substrate": {"formula": "ZnTe", "space_group": "F-43m", "lattice_lengths_A": [6.085, 6.085, 6.085], "face": "(110)", "cells_in_the_ending": 1, "outer_planes_before_relaxing": "ZnTe, ZnTe at 2.2 Å", "on_the_relaxed_bare_face": "each element's outermost atom lies at a depth of 0.0 Å for Te and 0.7 Å for Zn", "hse06_gap_eV": 2.03, "r2scan_rvv10_gap_without_spin_orbit_coupling_eV": 1.83, "spin_orbit_coupling_included": true, "bare_ionisation_energy_eV": 5.37, "bare_electron_affinity_eV": 3.34}, "film": {"formula": "ZrO2", "space_group": "Fm-3m", "lattice_lengths_A": [5.081, 5.081, 5.081], "face": "(110)", "cells_in_the_ending": 1, "outer_planes_before_relaxing": "ZrO₂, ZrO₂ at 1.8 Å", "on_the_relaxed_bare_face": "each element's outermost atom lies at a depth of 0.0 Å for O and 0.3 Å for Zr", "note": "The lattice lengths are the unstrained crystal's, and the bare levels the strained film's.", "hse06_gap_eV": 5.0, "r2scan_rvv10_gap_without_spin_orbit_coupling_eV": 3.89, "spin_orbit_coupling_included": true, "bare_ionisation_energy_eV": 6.43, "bare_electron_affinity_eV": 1.43}, "fit": "3 cells of ZrO₂(110) on 2 of ZnTe(110), with [1-1-2] along [001], in 52.4 Å² and 135 atoms; the film is strained by −2.2% and −2.2% in the plane and +1.9% along its normal", "values": {"valence_offset_eV": -2.77, "conduction_offset_eV": 0.19, "work_of_separation_J_per_m2": 0.76, "shortest_distance_across_A": 1.86, "interface_dipole_eV": -1.72, "alignment": "straddling (type I), with the lower conduction edge in ZnTe and the higher valence edge in ZnTe"}, "standard_errors": {}, "definitions": {"valence_offset_eV": "The film's valence edge less the substrate's.", "conduction_offset_eV": "The film's conduction edge less the substrate's.", "work_of_separation_J_per_m2": "The energy to part the interface into two relaxed slabs, with the film still strained.", "shortest_distance_across_A": "The shortest distance between an atom of the substrate and one of the film.", "interface_dipole_eV": "How far joining raises the film's levels against the substrate's, from where a common vacuum level puts them."}, "search": ["the learned potential PET-MAD, with D3's dispersion, relaxed 32 placings, and has a work of separation of 0.85 J/m² for this one", "ZnTe ends, before relaxing and in one cell of its face, in ZnTe, ZnTe at 2.2 Å", "ZrO₂ ends, before relaxing and in one cell of its face, in ZrO₂, ZrO₂ at 1.8 Å"], "other_endings": [], "bonding": "shortest distance across 1.86 Å (O–Zn, the film's atom first); contacts within 1.17 times their covalent radii and 0.7 Å of both atoms' shortest: O–Zn 1.9 per nm² at 1.86 Å, Zr–Te 3.8 per nm² at 3.19–3.28 Å", "structure": {"cell_A": [[0.0, 6.085, 0.0], [-8.606, 0.0, 0.0], [0.0, 0.0, 51.84]], "symbols": "Zn Te Zn Te Zn Te Zn Te Zn Te Zn Te Zn Te Zn Te Zn Te Zn Te Zn Te Zn Te Zn Te Zn Te Zn Te Zn Te Zn Te Zn Te Zr O O Zr O O Zr O O Zr O O Zr O O Zr O O Zr O O Zr O O Zr O O Zr O O Zr O O Zr O O Zr O O Zr O O Zr O O Zr O O Zr O O Zr O O Zr O O Zr O O Zr O O Zr O O Zr O O Zr O O Zr O O Zr O O Zr O O Zr O O Zr O O Zr O O Zr O O Zr O O Zr O O", "substrate_atoms": 36, "positions_from_the_learned_potential_A": [[-4.31, 5.62, 7.31], [-2.15, 4.4, 6.58], [-2.15, 3.06, 8.84], [-4.31, 1.53, 8.95], [-4.3, 6.07, 11.1], [-2.15, 4.55, 11.05], [-2.15, 3.04, 13.22], [-4.3, 1.52, 13.22], [-4.3, 0.0, 15.37], [-2.15, 4.56, 15.37], [-2.15, 3.04, 17.52], [-4.3, 1.52, 17.52], [-4.27, 6.05, 19.63], [-2.13, 4.52, 19.72], [-2.17, 3.03, 21.95], [-4.27, 1.49, 21.73], [-4.34, 6.03, 23.86], [-2.2, 4.51, 24.19], [-0.01, 5.62, 7.31], [-6.46, 4.4, 6.58], [-6.46, 3.06, 8.84], [-0.0, 1.53, 8.95], [-8.61, 6.07, 11.1], [-6.45, 4.55, 11.05], [-6.45, 3.04, 13.22], [0.0, 1.52, 13.22], [0.0, 0.0, 15.37], [-6.45, 4.56, 15.37], [-6.45, 3.04, 17.52], [0.0, 1.52, 17.52], [-0.0, 6.07, 19.66], [-6.45, 4.55, 19.67], [-6.38, 2.99, 21.83], [-8.59, 1.54, 21.8], [-0.02, 5.63, 23.43], [-6.43, 4.43, 24.0], [-6.92, 3.63, 44.99], [-7.65, 5.65, 45.25], [-6.18, 1.63, 45.26], [-6.92, 0.59, 43.55], [-4.76, 0.59, 43.37], [-6.21, 4.63, 43.37], [-6.92, 3.64, 41.48], [-7.62, 5.68, 41.55], [-6.2, 1.6, 41.55], [-6.92, 0.59, 39.73], [-4.76, 0.6, 39.73], [-6.21, 4.64, 39.73], [-6.92, 3.63, 37.9], [-7.63, 5.67, 37.9], [-6.21, 1.59, 37.9], [-6.92, 0.59, 36.07], [-4.76, 0.6, 36.07], [-6.21, 4.64, 36.07], [-6.92, 3.63, 34.23], [-7.63, 5.67, 34.23], [-6.21, 1.59, 34.23], [-6.92, 0.59, 32.4], [-4.76, 0.6, 32.4], [-6.21, 4.64, 32.4], [-6.99, 3.66, 30.63], [-7.69, 5.6, 30.7], [-6.15, 1.48, 30.49], [-6.77, 0.75, 28.55], [-4.57, 0.57, 28.48], [-6.25, 4.76, 28.82], [-6.88, 3.77, 27.11], [-7.59, 5.75, 26.82], [-6.2, 1.84, 26.93], [-1.18, 5.66, 44.99], [-1.91, 1.59, 45.25], [-0.44, 3.66, 45.26], [-1.18, 2.62, 43.55], [-7.63, 2.62, 43.37], [-0.47, 0.58, 43.37], [-1.18, 5.66, 41.48], [-1.88, 1.62, 41.55], [-0.46, 3.63, 41.55], [-1.18, 2.62, 39.73], [-7.63, 2.63, 39.73], [-0.47, 0.58, 39.73], [-1.18, 5.66, 37.9], [-1.89, 1.62, 37.9], [-0.47, 3.62, 37.9], [-1.18, 2.62, 36.07], [-7.63, 2.63, 36.07], [-0.47, 0.58, 36.07], [-1.18, 5.66, 34.23], [-1.89, 1.62, 34.23], [-0.47, 3.62, 34.23], [-1.18, 2.62, 32.4], [-7.63, 2.63, 32.4], [-0.47, 0.58, 32.4], [-1.15, 5.67, 30.62], [-1.89, 1.53, 30.57], [-0.58, 3.59, 30.5], [-1.18, 2.56, 28.61], [-7.58, 2.71, 28.82], [-0.31, 0.6, 28.76], [-0.97, 5.64, 27.04], [-2.02, 1.31, 27.0], [-0.38, 3.59, 26.95], [-4.05, 1.6, 44.99], [-4.78, 3.62, 45.25], [-3.31, 5.68, 45.26], [-4.05, 4.64, 43.55], [-1.9, 4.65, 43.37], [-3.34, 2.6, 43.37], [-4.05, 1.61, 41.48], [-4.75, 3.65, 41.55], [-3.33, 5.66, 41.55], [-4.05, 4.65, 39.73], [-1.89, 4.66, 39.73], [-3.34, 2.61, 39.73], [-4.05, 1.61, 37.9], [-4.76, 3.65, 37.9], [-3.34, 5.65, 37.9], [-4.05, 4.65, 36.07], [-1.89, 4.66, 36.07], [-3.34, 2.61, 36.07], [-4.05, 1.61, 34.23], [-4.76, 3.65, 34.23], [-3.34, 5.65, 34.23], [-4.05, 4.65, 32.4], [-1.89, 4.66, 32.4], [-3.34, 2.61, 32.4], [-4.01, 1.59, 30.59], [-4.83, 3.61, 30.58], [-3.39, 5.63, 30.6], [-4.1, 4.62, 28.87], [-1.98, 4.82, 28.58], [-3.26, 2.7, 28.85], [-4.08, 1.92, 26.85], [-4.65, 3.94, 26.96], [-4.12, 1.31, 25.09]], "relaxed_positions_A": [[-4.31, 5.62, 7.31], [-2.15, 4.4, 6.58], [-2.15, 3.06, 8.84], [-4.31, 1.53, 8.95], [-4.3, 6.07, 11.1], [-2.15, 4.55, 11.05], [-2.15, 3.04, 13.22], [-4.3, 1.52, 13.22], [-4.3, 0.0, 15.37], [-2.15, 4.56, 15.37], [-2.15, 3.04, 17.52], [-4.3, 1.52, 17.52], [-4.27, 6.05, 19.62], [-2.12, 4.53, 19.72], [-2.15, 3.03, 21.94], [-4.26, 1.5, 21.73], [-4.28, 6.02, 23.83], [-2.14, 4.52, 24.21], [-0.01, 5.62, 7.31], [-6.46, 4.4, 6.58], [-6.46, 3.06, 8.84], [-0.0, 1.53, 8.95], [-8.61, 6.07, 11.1], [-6.45, 4.55, 11.05], [-6.45, 3.04, 13.22], [0.0, 1.52, 13.22], [0.0, 0.0, 15.37], [-6.45, 4.56, 15.37], [-6.45, 3.04, 17.52], [0.0, 1.52, 17.52], [0.01, 6.08, 19.65], [-6.44, 4.56, 19.69], [-6.37, 3.0, 21.84], [-8.58, 1.54, 21.8], [0.05, 5.65, 23.44], [-6.39, 4.42, 24.03], [-6.95, 3.63, 45.03], [-7.68, 5.64, 45.29], [-6.22, 1.62, 45.29], [-6.95, 0.58, 43.58], [-4.8, 0.58, 43.41], [-6.24, 4.63, 43.41], [-6.95, 3.63, 41.52], [-7.65, 5.67, 41.59], [-6.23, 1.6, 41.59], [-6.95, 0.59, 39.76], [-4.79, 0.6, 39.76], [-6.24, 4.63, 39.76], [-6.95, 3.63, 37.93], [-7.66, 5.67, 37.93], [-6.24, 1.59, 37.93], [-6.95, 0.59, 36.1], [-4.79, 0.6, 36.1], [-6.24, 4.63, 36.1], [-6.95, 3.63, 34.27], [-7.66, 5.67, 34.27], [-6.24, 1.59, 34.27], [-6.95, 0.59, 32.44], [-4.79, 0.6, 32.44], [-6.24, 4.63, 32.44], [-7.02, 3.65, 30.65], [-7.75, 5.56, 30.75], [-6.2, 1.44, 30.52], [-6.8, 0.76, 28.55], [-4.58, 0.59, 28.51], [-6.28, 4.78, 28.86], [-6.89, 3.78, 27.12], [-7.61, 5.76, 26.83], [-6.22, 1.86, 26.94], [-1.22, 5.66, 45.03], [-1.94, 1.58, 45.29], [-0.48, 3.65, 45.29], [-1.21, 2.61, 43.58], [-7.67, 2.61, 43.41], [-0.5, 0.57, 43.41], [-1.21, 5.66, 41.52], [-1.92, 1.62, 41.59], [-0.5, 3.63, 41.59], [-1.21, 2.62, 39.76], [-7.66, 2.63, 39.76], [-0.5, 0.58, 39.76], [-1.21, 5.66, 37.93], [-1.92, 1.61, 37.93], [-0.5, 3.62, 37.93], [-1.21, 2.62, 36.1], [-7.66, 2.63, 36.1], [-0.5, 0.58, 36.1], [-1.21, 5.66, 34.27], [-1.92, 1.61, 34.27], [-0.5, 3.62, 34.27], [-1.21, 2.62, 32.44], [-7.66, 2.63, 32.44], [-0.5, 0.58, 32.44], [-1.19, 5.66, 30.63], [-1.93, 1.51, 30.6], [-0.63, 3.56, 30.53], [-1.2, 2.57, 28.64], [-7.59, 2.72, 28.83], [-0.32, 0.61, 28.8], [-0.99, 5.66, 27.06], [-2.04, 1.33, 27.05], [-0.4, 3.61, 27.0], [-4.08, 1.6, 45.03], [-4.81, 3.61, 45.29], [-3.35, 5.68, 45.29], [-4.08, 4.64, 43.58], [-1.93, 4.64, 43.41], [-3.37, 2.6, 43.41], [-4.08, 1.6, 41.52], [-4.78, 3.65, 41.59], [-3.36, 5.66, 41.59], [-4.08, 4.64, 39.76], [-1.92, 4.66, 39.76], [-3.37, 2.6, 39.76], [-4.08, 1.6, 37.93], [-4.79, 3.64, 37.93], [-3.37, 5.65, 37.93], [-4.08, 4.64, 36.1], [-1.92, 4.66, 36.1], [-3.37, 2.6, 36.1], [-4.08, 1.6, 34.27], [-4.79, 3.64, 34.27], [-3.37, 5.65, 34.27], [-4.08, 4.64, 32.44], [-1.92, 4.66, 32.44], [-3.37, 2.6, 32.44], [-4.05, 1.59, 30.6], [-4.88, 3.59, 30.62], [-3.43, 5.6, 30.64], [-4.14, 4.62, 28.9], [-2.02, 4.84, 28.61], [-3.29, 2.72, 28.89], [-4.09, 1.92, 26.86], [-4.68, 3.95, 26.99], [-4.15, 1.26, 25.13]], "largest_force_eV_per_A": 0.071}, "notes_on_the_results": {"warnings": ["In the slab of ZrO₂, the elements' potentials have shifted from the bulk's by amounts that differ by 0.30 eV, and their mean places its edges.", "The joined cell has rearranged, moving an atom of O in ZrO₂ by 2.6 Å, and another search could end elsewhere.", "The crystals have begun to react or mix, and the values include that. These atoms have lost at least half of their shortest bonds to their own crystal, and are bonded to the other: 1 O of ZrO₂ (from Zr to Zn)."]}, "run_times": ["structure search with the learned potential PET-MAD and D3 (135 atoms): 249 s on 16 vCPUs (Intel Xeon).", "r²SCAN+rVV10 potentials and edges of a bulk crystal in our DFT code, 2 runs (2 to 3 atoms): 3 to 4 s each on 16 vCPUs (AMD EPYC).", "HSE06 band edges of a bulk crystal in our DFT code, 2 runs (2 to 3 atoms): 7 to 26 s each on 16 vCPUs (Intel Xeon).", "r²SCAN+rVV10 relaxation of a slab in our DFT code, 3 runs (36 to 135 atoms): 30 to 658 s each on 16 vCPUs (AMD EPYC, Intel Xeon).", "r²SCAN+rVV10 single point of a slab in our DFT code, 3 runs (36 to 135 atoms): 24 to 178 s each on 16 vCPUs (AMD EPYC)."]}